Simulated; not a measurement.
{"material": "P6₃/mmc Ti₂GaC(0001) on F-43m AlP(110)", "family": "metals on semiconductors and insulators", "design": {"substrate": "AlP", "film": "Ti2GaC", "fit": 1}, "method": "One abrupt interface between two stoichiometric slabs in vacuum, at 0 K, with the film strained to the substrate. Indices are on the axes of each space group's standard setting. Each crystal was relaxed beforehand in r²SCAN+rVV10 in VASP. The learned potential PET-MAD ranked its faces and endings, and with D3 chose the arrangement, and but for magnetic metals and some other magnets set the film's thinning and inner displacements and each slab's far face, which DFT holds as they are. r²SCAN+rVV10 in our DFT code (PAW, 480 eV, dipole correction) relaxed up to 6 Å on each side of the interface, and the same atoms of each slab alone, for up to three pairs of endings. The values are those of the pair with the highest work of separation less the cost of its two cuts, which is the potential's less what the bare slabs gain in DFT. Band edges are those of the unstrained bulk crystals in HSE06, plus any spin–orbit shift from r²SCAN in VASP, lined up by the atoms' potentials in each slab's middle, and followed to the interface along any field there.", "check_against_measurements": {"summary": "The barriers were compared with published measurements on 249 pairs, whatever face was measured and with a pair's two barriers related by its measured gap, and were 0.45 eV off for electrons and 0.53 for holes (root mean square), with the largest misses on wide gaps. Their differences between two substrates under one metal beat predicting none, though for electrons only narrowly without the gaps of over 5 eV, but those between two metals on one substrate didn't: they were 0.44 eV off against 0.38, though 70% of those measured at 0.2 eV or more had the right sign. The works were compared with those of 62 pairs, mostly from liquid drops on ceramics or glass and then raised by 28% (the median by which the solid metals' calculated surface energies exceed their liquids' measured surface tensions), and were 0.76 J/m² too high on average, most of all on nitrides, SiC and diamond, and their differences were worse than predicting none (1.04 against 0.54 J/m²). The dipole is unchecked. Where two metals' barriers were calculated to differ by 0.65 eV or more, the measured difference was typically a third of that, so a ranking of metals is the calculation's, and may not hold in real contacts. The 25 electron barriers that were calculated at 0.6 eV or less, with 1.5 eV or more for holes, were 0.5 eV too low on average. About a fifth of the library was added after this comparison: most of its magnets, ordered alloys and semimetals, every crystal of over 24 atoms, and those with Pr, Nd or a noble gas. Eleven electron barriers with those metals, seven of them Cr's, were then 0.77 eV off, or 0.43 without Cr on BN, which was 2.2 eV too low. Three more were stopped unfinished.", "properties": {"electron barrier": {"bar": "missed, with an error in a change of substrate of 0.63 eV, against a bar of 0.40 and 1.31 for predicting no change", "least_change_taken_as_resolved": "0.65 eV"}, "hole barrier": {"bar": "missed, with an error in a change of substrate of 0.80 eV, against a bar of 0.40 and 1.71 for predicting no change", "least_change_taken_as_resolved": "0.8 eV"}}, "failed": {"a barrier's change between two metals on one substrate": "an error of 0.44 eV, against a bar of 0.40 and 0.38 for predicting no change", "work of separation": "an error in a change of 1.04 J/m², against a bar of 0.45 and 0.54 for predicting no change"}}, "known_limit": "Against measurements of liquid metals on crystals with a gap, this method's works of separation did worse than predicting no change. They are those of ideal, clean faces, and can be many times the measured ones, above all on diamond, SiC and nitrides. Our DFT code often warns that a k-mesh, which is shifted off Γ, lacks the crystal's symmetry. For 107 bulk crystals with that warning, the HSE06 gaps were within 0.1 eV of VASP's. Its effect on the slabs is untested.", "warnings": ["Nothing tests how far the two crystals would react in time, or whether this interface could be grown. Other faces, endings or oxygen contents can give very different values."], "substrate": {"formula": "AlP", "space_group": "F-43m", "lattice_lengths_A": [5.464, 5.464, 5.464], "face": "(110)", "cells_in_the_ending": 1, "outer_planes_before_relaxing": "AlP, AlP at 1.9 Å", "on_the_relaxed_bare_face": "each element's outermost atom lies at a depth of 0.0 Å for P and 0.6 Å for Al", "hse06_gap_eV": 2.27, "r2scan_rvv10_gap_without_spin_orbit_coupling_eV": 1.86, "spin_orbit_coupling_included": false, "bare_ionisation_energy_eV": 6.29, "bare_electron_affinity_eV": 4.03}, "film": {"formula": "Ti2GaC", "space_group": "P6_3/mmc", "lattice_lengths_A": [3.064, 3.064, 13.316], "face": "(0001)", "cells_in_the_ending": 1, "outer_planes_before_relaxing": "Ti, C at 1.1 Å, Ti at 2.3 Å", "on_the_relaxed_bare_face": "each element's outermost atom lies at a depth of 0.0 Å for Ti, 1.1 Å for C and 4.4 Å for Ga", "note": "The lattice lengths are the unstrained crystal's, and the bare levels the strained film's.", "bare_work_function_eV": 4.78}, "fit": "10 cells of Ti₂GaC(0001) on 4 of AlP(110), with [1-100] along [001], in 84.4 Å² and 160 atoms; the film is strained by +2.9% and +0.9% in the plane and −0.8% along its normal", "values": {"electron_barrier_eV": 0.42, "hole_barrier_eV": 1.85, "work_of_separation_J_per_m2": 3.18, "shortest_distance_across_A": 2.5, "interface_dipole_eV": 0.33}, "standard_errors": {}, "definitions": {"electron_barrier_eV": "The substrate's conduction edge less the Fermi level.", "hole_barrier_eV": "The Fermi level less the substrate's valence edge.", "work_of_separation_J_per_m2": "The energy to part the interface into two relaxed slabs, with the film still strained.", "shortest_distance_across_A": "The shortest distance between an atom of the substrate and one of the film.", "interface_dipole_eV": "How far joining raises the film's levels against the substrate's, from where a common vacuum level puts them."}, "search": ["the learned potential PET-MAD, with D3's dispersion, relaxed 32 placings of 2 pairs of endings, and has a work of separation of 3.23 J/m² for this one", "AlP ends, before relaxing and in one cell of its face, in AlP, AlP at 1.9 Å", "Ti₂GaC ends, before relaxing and in one cell of its face, in Ti, C at 1.1 Å, Ti at 2.3 Å"], "other_endings": ["in the same DFT with Ti₂GaC ending in Ga, Ti at 2.2 Å, which ranks 1.48 J/m² behind: electron barrier 0.95 eV, hole barrier 1.32 eV, dipole −0.35 eV and work of separation 1.67 J/m², with a bare work function of 4.62 eV for Ti₂GaC and Ga–P nearest across (its joined cell's furthest atom, of Ga, moved 0.46 Å)"], "bonding": "shortest distance across 2.50 Å (Ti–P, the film's atom first); contacts within 1.17 times their covalent radii and 0.7 Å of both atoms' shortest: Ti–P 14.2 per nm² at 2.50–2.93 Å, Ti–Al 13.0 per nm² at 2.50–3.22 Å", "structure": {"cell_A": [[0.0, 5.464, 0.0], [-15.453, 0.0, 0.0], [0.0, 0.0, 44.8]], "symbols": "Al P Al P Al P Al P Al P Al P Al P Al P Al P Al P Al P Al P Al P Al P Al P Al P Al P Al P Al P Al P Al P Al P Al P Al P Al P Al P Al P Al P Al P Al P Al P Al P Al P Al P Al P Al P Al P Al P Al P Al P Ga Ti C Ti Ga Ti C Ti Ga Ti C Ti Ga Ti C Ti Ga Ti C Ti Ga Ti C Ti Ga Ti C Ti Ga Ti C Ti Ga Ti C Ti Ga Ti C Ti Ga Ti C Ti Ga Ti C Ti Ga Ti C Ti Ga Ti C Ti Ga Ti C Ti Ga Ti C Ti Ga Ti C Ti Ga Ti C Ti Ga Ti C Ti Ga Ti C Ti", "substrate_atoms": 80, "positions_from_the_learned_potential_A": [[-9.66, 2.33, 7.69], [-11.6, 1.22, 7.08], [-11.59, 0.0, 9.1], [-9.66, 4.1, 9.2], [-9.66, 2.72, 11.14], [-11.59, 1.34, 11.1], [-11.59, 0.0, 13.04], [-9.66, 4.1, 13.04], [-9.66, 2.73, 14.98], [-11.59, 1.37, 14.98], [-11.59, 0.0, 16.91], [-9.66, 4.1, 16.91], [-9.66, 2.73, 18.84], [-11.59, 1.37, 18.84], [-11.59, 0.01, 20.75], [-9.67, 4.11, 20.81], [-9.71, 2.84, 22.81], [-11.6, 1.35, 22.7], [-11.94, 0.02, 24.62], [-9.64, 4.12, 24.87], [-5.8, 2.33, 7.69], [-7.73, 1.22, 7.08], [-7.73, 0.0, 9.1], [-5.8, 4.1, 9.2], [-5.79, 2.72, 11.14], [-7.73, 1.34, 11.1], [-7.73, 0.0, 13.04], [-5.8, 4.1, 13.04], [-5.8, 2.73, 14.98], [-7.73, 1.37, 14.98], [-7.73, 0.0, 16.91], [-5.8, 4.1, 16.91], [-5.8, 2.73, 18.84], [-7.73, 1.37, 18.84], [-7.73, 5.46, 20.74], [-5.78, 4.11, 20.81], [-5.75, 2.84, 22.81], [-7.73, 1.56, 22.53], [-7.72, 0.55, 24.55], [-5.81, 4.12, 24.87], [-1.94, 2.33, 7.69], [-3.87, 1.22, 7.08], [-3.86, 0.0, 9.1], [-1.93, 4.1, 9.2], [-1.93, 2.72, 11.14], [-3.86, 1.34, 11.1], [-3.86, 0.0, 13.04], [-1.93, 4.1, 13.04], [-1.93, 2.73, 14.98], [-3.86, 1.37, 14.98], [-3.86, 0.0, 16.91], [-1.93, 4.1, 16.91], [-1.93, 2.73, 18.84], [-3.86, 1.37, 18.84], [-3.87, 0.01, 20.75], [-1.95, 4.08, 20.78], [-1.89, 2.63, 22.64], [-3.86, 1.35, 22.7], [-3.52, 0.01, 24.62], [-1.79, 3.63, 24.76], [-13.53, 2.33, 7.69], [-0.0, 1.22, 7.08], [-0.0, 0.0, 9.1], [-13.52, 4.1, 9.2], [-13.52, 2.72, 11.14], [-15.45, 1.34, 11.1], [0.0, 0.0, 13.04], [-13.52, 4.1, 13.04], [-13.52, 2.73, 14.98], [0.0, 1.37, 14.98], [0.0, 0.0, 16.91], [-13.52, 4.1, 16.91], [-13.52, 2.73, 18.84], [0.0, 1.37, 18.84], [-0.0, 5.39, 20.68], [-13.51, 4.08, 20.78], [-13.57, 2.63, 22.64], [-0.01, 1.22, 22.6], [-0.01, 5.39, 24.58], [-13.67, 3.64, 24.76], [-0.0, 0.58, 37.72], [-1.55, 5.12, 35.61], [-0.0, 4.21, 34.47], [-0.0, 0.56, 33.35], [-1.55, 5.11, 31.2], [-0.0, 0.6, 28.99], [-0.0, 4.22, 27.85], [-1.61, 5.15, 26.78], [-3.09, 0.58, 37.72], [-4.64, 5.12, 35.61], [-3.09, 4.21, 34.47], [-3.1, 0.56, 33.35], [-4.64, 5.11, 31.2], [-3.09, 0.59, 29.04], [-3.12, 4.2, 27.92], [-4.71, 5.12, 26.92], [-1.55, 3.31, 37.72], [-3.09, 2.39, 35.61], [-1.55, 1.47, 34.47], [-1.55, 3.3, 33.35], [-3.09, 2.37, 31.2], [-1.54, 3.31, 29.0], [-1.55, 1.52, 27.85], [-3.1, 2.39, 26.75], [-6.18, 0.58, 37.72], [-7.73, 5.12, 35.61], [-6.19, 4.21, 34.47], [-6.19, 0.56, 33.35], [-7.73, 5.11, 31.2], [-6.2, 0.56, 29.09], [-6.2, 4.17, 28.03], [-7.73, 5.02, 26.84], [-4.64, 3.31, 37.72], [-6.19, 2.39, 35.61], [-4.64, 1.47, 34.47], [-4.64, 3.3, 33.35], [-6.18, 2.37, 31.2], [-4.63, 3.28, 29.07], [-4.66, 1.5, 27.92], [-6.23, 2.39, 26.82], [-9.27, 0.58, 37.72], [-10.82, 5.12, 35.61], [-9.28, 4.21, 34.47], [-9.28, 0.56, 33.35], [-10.82, 5.11, 31.2], [-9.27, 0.56, 29.08], [-9.26, 4.17, 28.03], [-10.75, 5.12, 26.92], [-7.73, 3.31, 37.72], [-9.28, 2.39, 35.61], [-7.73, 1.47, 34.47], [-7.73, 3.3, 33.35], [-9.27, 2.37, 31.2], [-7.73, 3.25, 29.1], [-7.73, 1.44, 27.97], [-9.23, 2.39, 26.82], [-12.36, 0.58, 37.72], [-13.91, 5.12, 35.61], [-12.37, 4.21, 34.47], [-12.37, 0.56, 33.35], [-13.91, 5.11, 31.2], [-12.37, 0.59, 29.04], [-12.34, 4.2, 27.92], [-13.85, 5.15, 26.78], [-10.82, 3.31, 37.72], [-12.37, 2.39, 35.61], [-10.82, 1.47, 34.47], [-10.82, 3.3, 33.35], [-12.36, 2.37, 31.2], [-10.83, 3.27, 29.07], [-10.8, 1.5, 27.92], [-12.36, 2.38, 26.75], [-13.91, 3.31, 37.72], [-0.0, 2.39, 35.61], [-13.91, 1.47, 34.47], [-13.91, 3.3, 33.35], [-0.0, 2.37, 31.2], [-13.92, 3.31, 29.0], [-13.91, 1.52, 27.85], [-0.0, 2.43, 26.67]], "relaxed_positions_A": [[-9.66, 2.33, 7.69], [-11.6, 1.22, 7.08], [-11.59, 0.0, 9.1], [-9.66, 4.1, 9.2], [-9.66, 2.72, 11.14], [-11.59, 1.34, 11.1], [-11.59, 0.0, 13.04], [-9.66, 4.1, 13.04], [-9.66, 2.73, 14.98], [-11.59, 1.37, 14.98], [-11.59, 0.0, 16.91], [-9.66, 4.1, 16.91], [-9.66, 2.73, 18.84], [-11.59, 1.37, 18.84], [-11.58, -0.0, 20.76], [-9.67, 4.1, 20.81], [-9.71, 2.84, 22.85], [-11.59, 1.36, 22.68], [-11.91, 0.13, 24.66], [-9.67, 4.08, 24.92], [-5.8, 2.33, 7.69], [-7.73, 1.22, 7.08], [-7.73, 0.0, 9.1], [-5.8, 4.1, 9.2], [-5.79, 2.72, 11.14], [-7.73, 1.34, 11.1], [-7.73, 0.0, 13.04], [-5.8, 4.1, 13.04], [-5.8, 2.73, 14.98], [-7.73, 1.37, 14.98], [-7.73, 0.0, 16.91], [-5.8, 4.1, 16.91], [-5.8, 2.73, 18.84], [-7.73, 1.37, 18.84], [-7.73, 5.47, 20.77], [-5.79, 4.1, 20.81], [-5.75, 2.84, 22.85], [-7.73, 1.56, 22.56], [-7.71, 0.64, 24.63], [-5.79, 4.08, 24.92], [-1.94, 2.33, 7.69], [-3.87, 1.22, 7.08], [-3.86, 0.0, 9.1], [-1.93, 4.1, 9.2], [-1.93, 2.72, 11.14], [-3.86, 1.34, 11.1], [-3.86, 0.0, 13.04], [-1.93, 4.1, 13.04], [-1.93, 2.73, 14.98], [-3.86, 1.37, 14.98], [-3.86, 0.0, 16.91], [-1.93, 4.1, 16.91], [-1.93, 2.73, 18.84], [-3.86, 1.37, 18.84], [-3.87, -0.0, 20.75], [-1.94, 4.07, 20.78], [-1.89, 2.64, 22.68], [-3.86, 1.36, 22.68], [-3.55, 0.13, 24.66], [-1.83, 3.69, 24.79], [-13.53, 2.33, 7.69], [-0.0, 1.22, 7.08], [-0.0, 0.0, 9.1], [-13.52, 4.1, 9.2], [-13.52, 2.72, 11.14], [-15.45, 1.34, 11.1], [0.0, 0.0, 13.04], [-13.52, 4.1, 13.04], [-13.52, 2.73, 14.98], [0.0, 1.37, 14.98], [0.0, 0.0, 16.91], [-13.52, 4.1, 16.91], [-13.52, 2.73, 18.84], [0.0, 1.37, 18.84], [-0.0, 5.39, 20.7], [-13.51, 4.07, 20.78], [-13.57, 2.64, 22.68], [-0.0, 1.23, 22.63], [-0.0, 5.42, 24.62], [-13.63, 3.69, 24.79], [-0.0, 0.57, 37.76], [-1.55, 5.11, 35.66], [-0.01, 4.2, 34.52], [-0.01, 0.56, 33.39], [-1.55, 5.1, 31.24], [-0.0, 0.6, 29.01], [-0.0, 4.23, 27.87], [-1.61, 5.16, 26.8], [-3.09, 0.57, 37.76], [-4.64, 5.11, 35.66], [-3.1, 4.2, 34.52], [-3.1, 0.56, 33.39], [-4.64, 5.1, 31.24], [-3.09, 0.58, 29.07], [-3.12, 4.2, 27.93], [-4.72, 5.12, 26.93], [-1.55, 3.3, 37.76], [-3.1, 2.38, 35.66], [-1.55, 1.47, 34.52], [-1.55, 3.29, 33.39], [-3.09, 2.37, 31.24], [-1.54, 3.31, 29.02], [-1.56, 1.52, 27.88], [-3.11, 2.37, 26.77], [-6.18, 0.57, 37.76], [-7.73, 5.11, 35.66], [-6.19, 4.2, 34.52], [-6.19, 0.56, 33.39], [-7.73, 5.1, 31.24], [-6.19, 0.55, 29.13], [-6.2, 4.16, 28.06], [-7.73, 5.0, 26.88], [-4.64, 3.3, 37.76], [-6.19, 2.38, 35.66], [-4.64, 1.47, 34.52], [-4.64, 3.29, 33.39], [-6.18, 2.37, 31.24], [-4.62, 3.27, 29.1], [-4.66, 1.49, 27.96], [-6.22, 2.37, 26.86], [-9.27, 0.57, 37.76], [-10.82, 5.11, 35.66], [-9.28, 4.2, 34.52], [-9.28, 0.56, 33.39], [-10.82, 5.1, 31.24], [-9.27, 0.55, 29.13], [-9.26, 4.16, 28.06], [-10.74, 5.12, 26.93], [-7.73, 3.3, 37.76], [-9.28, 2.38, 35.66], [-7.73, 1.47, 34.52], [-7.73, 3.29, 33.39], [-9.28, 2.37, 31.24], [-7.73, 3.25, 29.14], [-7.73, 1.42, 28.01], [-9.24, 2.37, 26.86], [-12.37, 0.57, 37.76], [-13.91, 5.11, 35.66], [-12.37, 4.2, 34.52], [-12.37, 0.56, 33.39], [-13.91, 5.1, 31.24], [-12.38, 0.58, 29.07], [-12.34, 4.2, 27.94], [-13.85, 5.16, 26.8], [-10.82, 3.3, 37.76], [-12.37, 2.38, 35.66], [-10.82, 1.47, 34.52], [-10.82, 3.29, 33.39], [-12.37, 2.37, 31.24], [-10.84, 3.27, 29.1], [-10.8, 1.49, 27.96], [-12.35, 2.37, 26.77], [-13.91, 3.3, 37.76], [-0.01, 2.38, 35.66], [-13.91, 1.47, 34.52], [-13.91, 3.29, 33.39], [-0.0, 2.37, 31.24], [-13.92, 3.31, 29.02], [-13.9, 1.52, 27.88], [-0.0, 2.42, 26.7]], "largest_force_eV_per_A": 0.016}, "run_times": ["structure search with the learned potential PET-MAD and D3 (160 atoms): 240 s on 16 vCPUs (Intel Xeon).", "r²SCAN+rVV10 potentials and edges of a bulk crystal in our DFT code (2 atoms): 12 s on 16 vCPUs (AMD EPYC).", "HSE06 band edges of a bulk crystal in our DFT code (2 atoms): 4 s on 16 vCPUs (AMD EPYC).", "r²SCAN+rVV10 relaxation of a slab in our DFT code, 5 runs (80 to 160 atoms): 29 to 564 s each on 16 vCPUs (AMD EPYC, Intel Xeon).", "r²SCAN+rVV10 single point of a slab in our DFT code, 5 runs (80 to 160 atoms): 29 to 280 s each on 16 vCPUs (AMD EPYC)."]}